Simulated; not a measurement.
{"formula": "BaPt2AlSn", "space_group": "P2_1/m", "property": "orbital make-up of the electronic states", "method": {"name": "r²SCAN, with Löwdin's projections of the states", "program": "our DFT code", "known_error": "In our tests on 61 crystals, our DFT code and VASP agreed within 0.05 eV on a centre and 1 point on a share nine times in ten, but another choice of orbitals often changes a share by 10 to 60% of itself, and typically moves a centre by 0.1 eV, or by 0.3 for an early metal's d and 0.7 for a metal's p."}, "notes": ["Our DFT code projects the states on free atoms' orbitals, made orthogonal by Löwdin's method, and our own script averages over energy, so counts and shares are approximate.", "A shell's centre is the mean energy of the middle 80% of its filled states, over all its element's atoms, and its marks are the means around their 10% and 90% points. Its count includes its share of the bonds, so a formally empty shell has one too.", "Energies are from the Fermi level, and states are counted down to −12 eV, or −17 for Ba 5p, Al 3p, Sn 5s and Sn 5p. A shell may have gaps between its marks, so its centre is a mean and needn't be a level. Weight in a distant band can pull a mark far out, and the centre too.", "Densities of states are of both spins, and are converged to about 5%, except beside narrow peaks and in dips. Those at the Fermi level are averaged over about 0.1 eV, so beside a steep edge they take in its tail.", "The rest of the states lies in shells that aren't named, such as most elements' outer s, or in no orbital, as between the atoms. Most metals' empty p shells aren't projected on, so their neighbours' counts and shares take in part of that weight.", "The empty d shell of Ba is projected on for the shares, and not for the counts.", "The d shell of Ba is wide enough to take in part of the neighbours' states, so its weight at the Fermi level can be too high.", "These states are calculated without spin–orbit coupling, which would split Ba 5p, Pt 5d and Sn 5p."], "values": {"filled_shells": {"Ba 5p": {"electrons_per_atom": 5.9, "centre_eV": -13.4, "lower_mark_eV": -13.5, "upper_mark_eV": -12.3}, "Pt 5d": {"electrons_per_atom": 9.2, "centre_eV": -3.37, "lower_mark_eV": -4.8, "upper_mark_eV": -1.9}, "Al 3p": {"electrons_per_atom": 2.1, "centre_eV": -3.28, "lower_mark_eV": -7.5, "upper_mark_eV": -0.3}, "Sn 5s": {"electrons_per_atom": 1.6, "centre_eV": -7.59, "lower_mark_eV": -9.3, "upper_mark_eV": -1.8}, "Sn 5p": {"electrons_per_atom": 2.9, "centre_eV": -3.18, "lower_mark_eV": -6.2, "upper_mark_eV": -0.4}}, "states_at_the_fermi_level_per_eV_per_atom": 0.63, "mean_states_per_eV_per_atom_in_ranges_from_the_fermi_level": {"−1.5 to 0 eV": 0.46, "−0.3 to 0 eV": 0.54, "0 to 0.3 eV": 0.68, "0 to 1.5 eV": 0.47}, "shares_at_the_fermi_level_percent": {"Al 3p": 28, "Ba 5d": 20, "Pt 5d": 20, "Sn 5p": 18, "Sn 5s": 2, "the rest": 11}, "states_at_the_fermi_level_per_eV_per_atom_of_its_element": {"Ba 5d": 0.64, "Pt 5d": 0.31, "Al 3p": 0.88, "Sn 5s": 0.065, "Sn 5p": 0.57}}, "structure": {"cell": {"a": 4.704, "b": 4.573, "c": 10.649, "beta": 91.74}, "sites": [["Ba", "2e", 0.2328, 0.25, 0.2528], ["Pt", "2e", 0.2631, 0.25, 0.6085], ["Pt", "2e", 0.8052, 0.25, 0.0014], ["Al", "2e", 0.7553, 0.25, 0.5005], ["Sn", "2e", 0.2954, 0.25, 0.8764]], "relaxed_in": "r²SCAN", "starting_structure": "a guess, made by putting other elements into a known structure and scaling its cell"}, "ground_state": {"method": "r²SCAN", "program": "our DFT code", "energy_above_hull_meV_per_atom": 137, "magnetic_order": "none"}, "notes_on_the_results": {"notes": ["Within 1.5 eV of the Fermi level the density of states, per eV and atom and averaged over about 0.1 eV, is highest (0.70) at +0.10 eV. It stays above half of that from −1.28 to +1.38 eV. Within 1.5 eV of the Fermi level it is lowest (0.27) at −1.45 eV."]}, "run_times": {"this_property": ["Our DFT code, r²SCAN single point with density of states, 2 runs (10 atoms, 256 k-points, 1,372-point k-mesh for the density of states): 41 to 48 s each on 16 vCPUs (AMD EPYC).", "Of these, the runs added for the analysis of the shells (methods run: r²SCAN) used 11 vCPU-minutes.", "Of these, the runs added for the analysis of the Fermi level (methods run: r²SCAN) used 13 vCPU-minutes.", "A calculation may also rest on runs that weren't added for it."]}}